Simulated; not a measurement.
{"material": "amorphous Al₅₈Si₃₇La₅ oxynitride with 40% N", "family": "silicate, aluminate and oxynitride glasses", "design": {"Al": 58, "Mg": 0, "Sr": 0, "La": 5, "Y": 0, "Sc": 0, "Ta": 0, "Ti": 0, "nitrogen": 40}, "nominal_atomic_percent": {"Al": 24.12, "Si": 15.39, "La": 2.08, "O": 35.04, "N": 23.36}, "method": "One small cell of this glass, which a learned potential quenched from the melt. r²SCAN in the DFT code relaxed the atoms without spin, in a cell whose volume the potential had set, and HSE06 was run on the result. A gap lies between a cell's highest filled and lowest empty levels at Γ, so tail and defect states count. The formation energy is from the elements' crystals and O₂ and N₂ molecules, with no correction. The quench is many orders of magnitude faster than any real melt's, and the glass has no hydrogen or pores, so a deposited film may be denser or lighter. This composition may crystallise, unmix or lose nitrogen when it is really melted.", "check_against_measurements": "None of these values has been checked against measurements.", "atoms_in_the_cell": {"Al": 20, "La": 1, "N": 19, "O": 29, "Si": 13}, "shows_crystalline_order": false, "formation_energy_ev_per_atom": -2.29, "r2scan_gap_ev": 3.469, "hse06_gap_ev": 4.47, "relaxation": {"converged": true, "steps": 9, "energy_change_ev": -0.151, "largest_force_left_ev_per_angstrom": 0.041}, "structure_from_the_learned_potential": {"cubic_cell_side_angstrom": 9.89, "positions_angstrom": {"Al": [[2.643, 7.769, 9.185], [4.01, 5.011, 9.397], [2.904, 6.391, 2.198], [0.829, 0.237, 5.038], [2.971, 0.388, 7.136], [9.687, 1.362, 0.166], [4.973, 0.592, 2.445], [9.615, 7.389, 4.2], [2.585, 2.655, 9.263], [5.491, 5.649, 2.017], [1.804, 9.093, 2.216], [2.302, 5.176, 7.212], [5.878, 2.991, 4.371], [9.572, 5.106, 6.108], [2.814, 7.829, 5.02], [5.765, 7.465, 8.7], [3.375, 3.359, 2.628], [4.728, 3.174, 7.048], [4.999, 0.513, 5.157], [6.746, 1.729, 9.624]], "La": [[9.314, 7.11, 0.876]], "N": [[8.846, 2.377, 6.497], [5.686, 9.366, 3.736], [7.266, 0.618, 8.222], [1.462, 3.243, 3.072], [6.452, 3.094, 8.025], [0.924, 8.312, 5.373], [5.633, 5.654, 8.725], [8.869, 8.247, 7.333], [5.086, 4.143, 5.549], [0.817, 2.293, 8.833], [4.562, 2.082, 3.449], [7.902, 5.579, 6.86], [3.346, 3.801, 8.033], [6.692, 1.496, 5.515], [4.006, 5.106, 3.18], [9.874, 5.573, 4.357], [8.191, 2.307, 0.668], [5.535, 0.84, 0.68], [9.485, 1.225, 4.095]], "O": [[3.44, 9.774, 1.555], [5.21, 6.889, 4.736], [2.764, 6.146, 8.667], [1.76, 7.96, 0.76], [6.257, 7.903, 7.067], [9.321, 9.532, 9.659], [6.44, 4.293, 1.523], [9.068, 4.64, 1.943], [1.839, 8.664, 7.846], [2.748, 7.792, 3.26], [0.758, 6.287, 7.091], [0.844, 0.935, 1.543], [3.065, 6.09, 5.713], [1.337, 5.696, 1.998], [4.308, 8.522, 9.164], [0.04, 8.253, 2.712], [3.599, 9.216, 5.796], [4.17, 6.238, 0.941], [3.349, 3.527, 0.77], [6.591, 6.947, 2.534], [8.124, 4.845, 9.486], [1.901, 0.466, 3.643], [7.78, 7.632, 4.844], [1.428, 1.165, 6.467], [7.249, 8.044, 9.52], [7.596, 3.274, 3.974], [4.295, 1.491, 6.575], [3.224, 0.917, 8.924], [0.994, 3.932, 6.61]], "Si": [[4.386, 5.453, 4.833], [0.857, 1.667, 3.013], [0.612, 7.915, 7.003], [7.942, 3.915, 1.001], [6.279, 7.818, 3.888], [7.625, 7.259, 6.545], [8.246, 2.063, 4.839], [4.193, 0.096, 0.106], [7.006, 4.821, 8.204], [0.531, 2.441, 7.197], [0.492, 4.687, 2.984], [8.125, 9.139, 8.623], [7.307, 1.858, 7.107]]}}, "structure_relaxed_by_dft": {"cubic_cell_side_angstrom": 9.89, "positions_angstrom": {"Al": [[2.65, 7.778, 9.184], [4.009, 5.033, 9.397], [2.928, 6.349, 2.243], [0.821, 0.218, 5.036], [2.969, 0.405, 7.125], [9.684, 1.356, 0.163], [5.032, 0.601, 2.432], [9.619, 7.354, 4.185], [2.57, 2.676, 9.276], [5.498, 5.62, 2.016], [1.821, 9.087, 2.204], [2.286, 5.169, 7.213], [5.908, 3.011, 4.369], [9.528, 5.036, 6.106], [2.821, 7.822, 5.024], [5.781, 7.471, 8.707], [3.371, 3.324, 2.657], [4.738, 3.188, 7.062], [4.979, 0.587, 5.108], [6.77, 1.763, 9.62]], "La": [[9.336, 7.074, 0.829]], "N": [[8.837, 2.465, 6.486], [5.679, 9.36, 3.741], [7.333, 0.661, 8.221], [1.435, 3.226, 3.059], [6.452, 3.11, 8.045], [0.919, 8.287, 5.361], [5.625, 5.67, 8.724], [8.861, 8.233, 7.329], [5.123, 4.151, 5.569], [0.808, 2.318, 8.839], [4.579, 2.054, 3.479], [7.874, 5.57, 6.862], [3.353, 3.819, 8.053], [6.69, 1.536, 5.512], [4.027, 5.08, 3.202], [9.878, 5.54, 4.367], [8.212, 2.32, 0.679], [5.543, 0.875, 0.666], [9.472, 1.213, 4.107]], "O": [[3.459, 9.777, 1.559], [5.189, 6.898, 4.761], [2.732, 6.148, 8.675], [1.761, 7.98, 0.748], [6.25, 7.904, 7.062], [9.348, 9.516, 9.644], [6.439, 4.27, 1.505], [9.062, 4.682, 1.932], [1.822, 8.638, 7.841], [2.747, 7.779, 3.262], [0.733, 6.263, 7.094], [0.852, 0.922, 1.54], [3.063, 6.079, 5.718], [1.355, 5.682, 1.996], [4.311, 8.53, 9.17], [0.02, 8.217, 2.696], [3.577, 9.232, 5.786], [4.158, 6.225, 0.955], [3.34, 3.483, 0.803], [6.567, 6.928, 2.556], [8.123, 4.867, 9.483], [1.891, 0.455, 3.637], [7.773, 7.611, 4.853], [1.403, 1.16, 6.466], [7.26, 8.068, 9.512], [7.621, 3.286, 3.939], [4.282, 1.51, 6.571], [3.21, 0.919, 8.923], [1.021, 3.926, 6.592]], "Si": [[4.401, 5.444, 4.859], [0.84, 1.647, 3.016], [0.6, 7.895, 6.991], [7.952, 3.927, 0.996], [6.258, 7.811, 3.896], [7.608, 7.239, 6.538], [8.244, 2.089, 4.831], [4.199, 0.125, 0.106], [6.996, 4.83, 8.212], [0.525, 2.453, 7.201], [0.487, 4.682, 2.974], [8.141, 9.153, 8.617], [7.304, 1.893, 7.098]]}}, "run_times": ["a learned potential's quench at 7 K/ps in LAMMPS, 4 melts to a run, 4 runs (399 atoms): 3,463 to 5,687 s each on 4 vCPUs (AMD EPYC, Intel Xeon).", "a learned potential's quench of 6 small cells in LAMMPS (77 atoms): 258 s on 4 vCPUs (AMD EPYC).", "r²SCAN relaxation, 6 runs (77 to 82 atoms): 13 to 50 s each on 16 vCPUs (AMD EPYC, Intel Xeon).", "r²SCAN single point, 6 runs (77 to 82 atoms): 6 to 18 s each on 16 vCPUs (AMD EPYC, Intel Xeon).", "HSE06 single point, 6 runs (77 to 82 atoms): 11 to 38 s each on 16 vCPUs (AMD EPYC, Intel Xeon)."]}